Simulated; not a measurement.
{"formula": "TaRhB3", "space_group": "Cmcm", "property": "Bader charges", "method": {"name": "r²SCAN, with Bader's analysis of the density", "program": "our DFT code", "known_error": "In our tests on over 100 crystals, our DFT code's and VASP's mean charges of an element differed by 0.01 e in the median, and by about 0.3 e at most, in perchlorates, where our DFT code's match a calculation with all the electrons."}, "notes": ["Sites are numbered by element in the order of the structure's list, and are given only where an element's atoms differ by 0.05 e or more.", "A Bader charge is not an oxidation state: in a salt it's usually smaller, and in an alloy it also counts how the atoms share the space.", "Our own script averages the atoms' charges, and gives any maximum of the density on a bond between two like atoms of a non-metal or metalloid to those atoms.", "Electrons between the atoms, as in an electride, count as an atom's unless the density has a maximum there.", "The values leave out spin–orbit coupling."], "structure": {"cell": {"a": 3.283, "b": 18.29, "c": 3.118}, "sites": [["Ta", "4c", 0, 0.0733, 0.25], ["Rh", "4c", 0, 0.7968, 0.25], ["B", "4c", 0, 0.3764, 0.25], ["B", "4c", 0, 0.4753, 0.25], ["B", "4c", 0, 0.6766, 0.25]], "relaxed_in": "r²SCAN", "starting_structure": "a guess, made by putting other elements into a known structure and scaling its cell"}, "values": {"mean_charges_e": {"Ta": 1.61, "Rh": -0.09, "B": -0.51}, "charges_of_unlike_sites_e": {"B1": -0.55, "B2": -0.82, "B3": -0.16}, "mean_basin_volumes_Å3": {"Ta": 11.1, "Rh": 13.1, "B": 7.5}}, "ground_state": {"method": "r²SCAN", "program": "our DFT code", "energy_above_hull_meV_per_atom": 19, "magnetic_order": "none"}, "run_times": {"this_property": ["Our DFT code, r²SCAN single point with Bader charges (10 atoms, 900 k-points): 42 s on 4 vCPUs (AMD EPYC)."]}}